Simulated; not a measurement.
{"series": "Adsorption of WF6 on GaN(10-10)", "what_changes": "how the surface is ended", "about": "These values are gathered from the members' own records, and the series may have further members that aren't given here. A pair of members is compared in the methods that have both. The methods disagree on it if two put it in opposite orders, each by more than any stated margin, and it's otherwise too close to tell if one is within that margin. Signs are counted likewise. A percentage is null where the mean size is within the margin. Agreement between methods doesn't show that they're right.", "quantities": [{"quantity": "adsorption energy, in eV", "methods_and_checks": ["Plane-wave PAW DFT, with one adsorbate in a periodic slab's cell. A learned potential proposed the poses, r²SCAN+rVV10 relaxed the best, and the other functionals took its lowest structure, which they relaxed again on metals and left as it was elsewhere, so another form may be lower in them. Each value is for the lowest structure found in which the adsorbate stays whole, counted from the clean slab and the free adsorbate, and is negative for binding. A member that reacted in every start, or in effect in its lowest structure, is missing. Reactions weren't searched for and no barrier was calculated, so a member with no remark on a lower product may be only metastable too. Members can also differ in their cell, as each one's coverage shows, and unlike surfaces in their slab's thickness and in how fully they're ended."], "members": [{"member": "bare GaN(10-10)", "note": "1.0 per nm²; W bonded to the surface's N at 1.93 Å, with 1 W–F bond much stretched; its class is unchecked against measurements; its own record has a doubt", "r²SCAN+rVV10": -2.6, "rev-vdW-DF2": -2.0, "RPBE-D3": -1.73, "HSE06-D3": -2.56, "ωB97M-V": -2.65}, {"member": "GaN(10-10), with one F on each top Ga and one H on each top N", "note": "1.0 per nm²; no bond to the surface; its class is unchecked against measurements", "r²SCAN+rVV10": -0.5, "rev-vdW-DF2": -0.34, "RPBE-D3": -0.42, "HSE06-D3": -0.51, "ωB97M-V": -0.47}, {"member": "GaN(10-10), with one NH₂ on each top Ga and one H on each top N", "note": "1.0 per nm²; W bonded to the surface's N at 1.94 Å, hydrogen-bonded, with 1 N–H bond of the slab opened; its class is unchecked against measurements", "r²SCAN+rVV10": -1.6, "rev-vdW-DF2": -1.23, "RPBE-D3": -1.09, "HSE06-D3": -1.61, "ωB97M-V": -1.55}, {"member": "GaN(10-10), with one OH on each top Ga and one H on each top N", "note": "1.0 per nm²; W bonded to the surface's O at 1.82 Å, hydrogen-bonded, with 1 O–H bond of the slab opened; the search also met a lower product of a reaction, at -1.51 eV in r²SCAN+rVV10; its class is unchecked against measurements", "r²SCAN+rVV10": -1.43, "rev-vdW-DF2": -1.07, "RPBE-D3": -0.73, "HSE06-D3": -1.42, "ωB97M-V": -1.36}], "agreement": {"margin": 0.05, "all methods": {"on_each_member's_sign": {"agree": 4, "disagree": 0}, "on_each_pair's_order": {"agree": 6, "disagree": 0}}, "rev-vdW-DF2 against r²SCAN+rVV10": {"on_each_member's_sign": {"agree": 4, "disagree": 0}, "on_each_pair's_order": {"agree": 6, "disagree": 0}, "mean_difference": 0.372, "mean_absolute_difference_as_percent_of_the_mean_size": 24.3, "mean_absolute_difference_in_changes_between_members_as_percent_of_their_mean_size": 20.6}, "RPBE-D3 against r²SCAN+rVV10": {"on_each_member's_sign": {"agree": 4, "disagree": 0}, "on_each_pair's_order": {"agree": 6, "disagree": 0}, "mean_difference": 0.54, "mean_absolute_difference_as_percent_of_the_mean_size": 35.2, "mean_absolute_difference_in_changes_between_members_as_percent_of_their_mean_size": 39.6}, "HSE06-D3 against r²SCAN+rVV10": {"on_each_member's_sign": {"agree": 4, "disagree": 0}, "on_each_pair's_order": {"agree": 6, "disagree": 0}, "mean_difference": 0.0075, "mean_absolute_difference_as_percent_of_the_mean_size": 1.1, "mean_absolute_difference_in_changes_between_members_as_percent_of_their_mean_size": 2.6}, "ωB97M-V against r²SCAN+rVV10": {"on_each_member's_sign": {"agree": 4, "disagree": 0}, "on_each_pair's_order": {"agree": 6, "disagree": 0}, "mean_difference": 0.025, "mean_absolute_difference_as_percent_of_the_mean_size": 3.3, "mean_absolute_difference_in_changes_between_members_as_percent_of_their_mean_size": 5.9}}}]}